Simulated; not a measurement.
{"formula": "Cu6GaO8Br", "space_group": "Fm-3m", "property": "orbital make-up of the electronic states", "method": {"name": "r²SCAN, with Löwdin's projections of the states", "program": "our DFT code", "known_error": "In our tests on 61 crystals, our DFT code and VASP agreed within 0.05 eV on a centre and 1 point on a share nine times in ten, but another choice of orbitals often changes a share by 10 to 60% of itself, and typically moves a centre by 0.1 eV, or by 0.3 for an early metal's d and 0.7 for a metal's p."}, "notes": ["Our DFT code projects the states on free atoms' orbitals, made orthogonal by Löwdin's method, and our own script averages over energy, so counts and shares are approximate.", "A shell's centre is the mean energy of the middle 80% of its filled states, over all its element's atoms, and its marks are the means around their 10% and 90% points. Its count includes its share of the bonds, so a formally empty shell has one too.", "What a shell has below the lowest energy that is counted, as in the 2s bands of N, O and F, is left out, so its count can be short.", "Energies are from the valence-band top, and states are counted down to −12 eV, or −17 for Ga 4s. A shell may have gaps between its marks, so its centre is a mean and needn't be a level. Weight in a distant band can pull a mark far out, and the centre too.", "The shares of the highest filled and the lowest empty state are means over any states that are degenerate with them. Those within 0.3 eV can differ, since a flatter band nearby can outweigh that state.", "The rest of the states lies in shells that aren't named, such as most elements' outer s, or in no orbital, as between the atoms. Most metals' empty p shells aren't projected on, so their neighbours' counts and shares take in part of that weight.", "These states are calculated without spin–orbit coupling, which would split Br 4p.", "The remaining notes are on the crystal's structure and ground state.", "r²SCAN can choose the wrong magnetic order, or give one to a crystal that really has none."], "caution": "The crystal's structure or ground state is in some doubt; see the notes after the results.", "structure": {"cell": {"a": 8.995}, "sites": [["Cu", "24d", 0, 0.25, 0.25], ["Ga", "4a", 0, 0, 0], ["Br", "4b", 0.5, 0.5, 0.5], ["O", "32f", 0.1388, 0.1388, 0.1388]], "relaxed_in": "r²SCAN", "starting_structure": "a guess, made by putting other elements into a structure that a learned potential had relaxed, and scaling its cell"}, "values": {"filled_shells": {"Cu 3d": {"electrons_per_atom": 9.2, "centre_eV": -2.99, "lower_mark_eV": -5.8, "upper_mark_eV": -1.5}, "Ga 4s": {"electrons_per_atom": 0.6, "centre_eV": -6.29, "lower_mark_eV": -8.0, "upper_mark_eV": -2.7}, "Ga 4p": {"electrons_per_atom": 0.7, "centre_eV": -4.78, "lower_mark_eV": -6.8, "upper_mark_eV": -1.7}, "Br 4p": {"electrons_per_atom": 5.7, "centre_eV": -2.47, "lower_mark_eV": -4.2, "upper_mark_eV": -1.0}, "O 2p": {"electrons_per_atom": 5.0, "centre_eV": -4.41, "lower_mark_eV": -6.9, "upper_mark_eV": -1.4}}, "shares_within_0.3_eV_of_the_valence_band_top_percent": {"O 2p": 49, "Cu 3d": 43, "Br 4p": 3, "Ga 4p": 1, "the rest": 5}, "shares_within_0.3_eV_of_the_conduction_band_bottom_percent": {"O 2p": 49, "Cu 3d": 44, "Br 4p": 1, "the rest": 5}, "shares_of_the_highest_filled_state_percent": {"O 2p": 50, "Cu 3d": 42, "Br 4p": 2, "Ga 4p": 1, "the rest": 5}, "shares_of_the_lowest_empty_state_percent": {"O 2p": 46, "Cu 3d": 45, "Br 4p": 3, "Ga 4p": 1, "the rest": 6}}, "ground_state": {"method": "r²SCAN", "program": "our DFT code", "energy_above_hull_meV_per_atom": 0, "magnetic_order": "antiferromagnetic", "kind_of_order_is_decided_in_this_method": false}, "notes_on_the_results": {"notes": ["The remaining notes are on the crystal's structure and ground state.", "In its magnetic order, a distortion strains the crystal by up to 1.3% and shifts atoms by up to 0.08 Å, which is averaged out in the structure that is given.", "Without a U, the gap in r²SCAN of a compound with moments on an open d shell can be several times too narrow."]}, "run_times": {"this_property": ["Our DFT code, r²SCAN single point with density of states (32 atoms, 6×6×6 k-mesh, 11×11×11 k-mesh for the density of states, spin-polarised): 12 min on 16 vCPUs (Intel Xeon)."]}}